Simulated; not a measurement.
{"title": "Diffusion of Os through Ti₅Si₃, as an interstitial", "series": ["Guests in Ti₅Si₃, between the sites", "Os in silicides, between the sites"], "method": "Plane-wave PAW DFT in our DFT code, in a neutral periodic cell of the ideal crystal, of fixed size, at 0 K, with no zero-point energy or spin–orbit coupling. The learned potential PET-OMat-S 1.0 proposed starting structures, and gives none of the values. r²SCAN relaxed them with quicker settings: a 2×2×2 k-mesh, a smearing of 0.2 eV, coarser grids, larger cores for a host's late metals, and plane waves that fade out around 390 eV. r²SCAN's energies are single points at those structures, on a 5×5×5 mesh (interpolated from a coarser one) with that cutoff at 570 eV and a search for lower electronic and magnetic states, and are extrapolated from a smearing of 0.1 eV to none. PBEsol, RPBE and optB86b-vdW gave single points on the coarse mesh, with spin only where r²SCAN has moments and with those structures stretched to each one's own lattice, and take r²SCAN's correction for the mesh.", "search": "The potential found 15 forms and tried 63 paths between them. r²SCAN then made 14 relaxations, screened the saddles that could matter by single points, and made 4 climbing-image elastic bands, from bent starts. No saddle's vibrations were calculated. The search lets the guest push out a host atom that stays near, but adds no other defect to the ideal crystal. This is diffusion through the perfect lattice, while in a real film grain boundaries are often much faster.", "definitions": "The migration barrier is the highest saddle of the lowest path found on which the guest can travel without end, over the defect's lowest form. The highest saddle over the guest's own element is the solution energy plus the barrier. The guest comes from hexagonal close-packed Os. A relaxation volume is by how much the defect would swell the crystal at a fixed shape (which the bulk modulus also assumes), and directions are on the conventional cell's three axes.", "known_errors": "Interstitials' barriers in compounds haven't been checked against measurements. In tests, a final mesh 1.6 times as dense moved 9 barriers by 0.01 eV on average (0.4% of their size, and 0.03 eV at most), and 21 vacancies' formation energies by 0.03 eV on average (1.4% of their size, and 0.13 eV at most). Cells of twice the size moved 14 barriers by 0.09 eV on average (3.0% of their size, and 0.39 eV at most), and 12 vacancies' formation energies by 0.07 eV on average (2.3% of their size, and 0.29 eV at most). VASP in our DFT code's place moved 7 barriers by 0.01 eV on average (0.3% of their size, and 0.02 eV at most), and 4 vacancies' formation energies by 0.01 eV on average (0.3% of their size, and 0.02 eV at most). The search can miss a lower path or form. Of 53 routes that a test searched again, twice as hard and with other potentials, 4 ended with a saddle or a resting form over 0.1 eV lower, and 2 with one that much higher, by up to 23% of the barrier. ", "doubts": ["Some of these results are doubtful; see the notes after them."], "host": {"name": "Ti₅Si₃", "structure": "Mn₅Si₃ type", "space_group": "P6_3/mcm (193)", "r²SCAN lattice constants, Å": [7.444, 7.444, 5.113], "r²SCAN bulk modulus, GPa": 148, "supercell": "144 sites, at least 12.89 Å from their images", "formation energy, eV per atom": {"r²SCAN": -0.81, "PBEsol": -0.84, "RPBE": -0.75, "optB86b-vdW": -0.78}, "r²SCAN chemical potentials, in eV from the pure elements'": {"Ti-rich": {"Ti": 0.0, "Si": -2.17}, "Si-rich": {"Ti": -1.3, "Si": 0.0}}}, "values": {"migration barrier, eV": {"r²SCAN": 0.11, "PBEsol": 0.09, "RPBE": 0.07, "optB86b-vdW": 0.07}, "solution energy, eV": {"r²SCAN": 1.8, "PBEsol": 1.81, "RPBE": 1.79, "optB86b-vdW": 1.67}, "highest saddle over the guest's own element, eV": {"r²SCAN": 1.92, "PBEsol": 1.91, "RPBE": 1.86, "optB86b-vdW": 1.74}, "directions": "That barrier is for travel along [0 0 1] or any equivalent.", "migration barrier in all three dimensions, eV": {"r²SCAN": 2.92, "PBEsol": 2.99, "RPBE": 2.7, "optB86b-vdW": 2.92}, "agreement": "r²SCAN, PBEsol, RPBE and optB86b-vdW put the migration barrier from 0.07 to 0.11 eV, a spread of 36% of r²SCAN's value."}, "rates": {"about": "Each is log₁₀ of a rate in s⁻¹, as ν exp(−E/kT) with that functional's energy. ν is 1.1 THz, the frequency in a sine-shaped well of the limiting hop's r²SCAN height, length and mass. That leaves out the entropy and the number of equivalent hops, which can add two or more decades, and an error of 0.1 eV is 0.75 decades at 400 °C. Where the barrier is under a few kT, this law doesn't hold.", "one interstitial's passages over the highest saddle": {"100 °C": {"r²SCAN": 10.5, "PBEsol": 10.8, "RPBE": 11.1, "optB86b-vdW": 11.1}, "400 °C": {"r²SCAN": 11.2, "PBEsol": 11.3, "RPBE": 11.5, "optB86b-vdW": 11.5}, "800 °C": {"r²SCAN": 11.5, "PBEsol": 11.6, "RPBE": 11.7, "optB86b-vdW": 11.7}}}, "the lowest form, in r²SCAN": {"form": "The guest lies off the sites, 1.86 Å from the nearest.", "guest's nearest atoms' distances, Å": {"Ti": [2.26, 2.26, 2.26], "Si": [2.91, 2.91, 2.91]}, "guest's moment, μB": 0.0, "relaxation volume, Å³": 17.0, "atoms around the guest (x y z from it, Å)": "Ti -1.13 1.96 -0.02; Ti -1.13 -1.96 -0.02; Ti 2.26 0.00 -0.02; Si 1.45 -2.52 -0.01; Si 1.45 2.52 -0.01; Si -2.91 0.00 -0.01; Ti 0.92 -1.59 2.48; Ti 0.92 1.59 2.48; Ti -1.83 0.00 2.48; Ti 0.92 -1.59 -2.51; Ti 0.92 1.59 -2.51; Ti -1.84 0.00 -2.51"}, "the highest saddle, in r²SCAN": {"on a hop in which": "the guest moves 1.29 Å", "guest's nearest atoms' distances, Å": {"Ti": [2.38, 2.4, 2.4, 2.47, 2.47, 2.51], "Si": [2.97, 3.0]}, "guest's moment, μB": 0.0, "relaxation volume, Å³": 16.9, "atoms around the guest (x y z from it, Å)": "Ti -0.99 -1.76 -1.27; Ti -0.89 1.97 -1.05; Ti 2.16 0.20 -1.04; Ti -1.79 0.18 1.69; Ti 1.07 -1.47 1.68; Ti 1.02 1.74 1.51; Si -2.78 0.15 -1.03; Si 1.54 -2.36 -1.03; Si -1.36 -2.39 1.58; Si 1.60 2.75 -1.04; Si -1.38 2.74 1.59; Si 3.09 0.16 1.58"}, "path": {"about": "Energies here are r²SCAN's with the quicker settings, over form A, which is the lowest with the final ones. These hops can be repeated without end, and each round advances the guest by 2.56 Å along [0 0 1] on average.", "forms": {"A": {"energy, eV": 0.0, "form": "The guest lies off the sites, 1.86 Å from the nearest."}, "B": {"energy, eV": 0.04, "form": "The guest lies off the sites, 1.91 Å from the nearest."}}, "hops": [{"from": "A", "to": "B", "in which": "the guest moves 1.29 Å", "top, eV": 0.08}, {"from": "B", "to": "A", "in which": "the guest moves 1.37 Å", "top, eV": 0.08}]}, "notes_on_the_results": {"doubts": ["With the quicker settings r²SCAN also found a structure 0.24 eV under the lowest interstitial, in which the defect has come apart or disordered the host. It isn't counted."]}, "run_times": ["r²SCAN relaxation of the perfect supercell, in our DFT code (144 atoms): 132 s on 16 vCPUs (AMD EPYC).", "r²SCAN single points at the full cutoff, on the fine mesh with a search for lower electronic states, and on the coarse mesh, in our DFT code (144 atoms): 2,922 s on 32 vCPUs (AMD EPYC).", "single points in PBEsol, RPBE, optB86b-vdW, in our DFT code (144 atoms): 362 s on 8 vCPUs (AMD EPYC).", "relaxations of a reference crystal or molecule in each functional, in our DFT code, 8 runs (2 to 16 atoms): 11 to 64 s each on 8 vCPUs (AMD EPYC).", "a search for forms and paths with the learned potential PET-OMat-S 1.0, which only proposes structures (145 atoms): 1,928 s on 8 vCPUs (AMD EPYC).", "a stretch of the search for the lowest path, which is many r²SCAN relaxations and elastic bands, in our DFT code (145 atoms): 204 s on one H100.", "r²SCAN single points at the full cutoff, on the fine mesh with a search for lower electronic states, and on the coarse mesh, in our DFT code, 4 runs (145 atoms): 116 to 132 s each on one H100.", "single points in PBEsol, RPBE, optB86b-vdW, in our DFT code (145 atoms): 35 s on one H100."]}